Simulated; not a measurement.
{"series": "On β-PbF₂(111), one Pb atom takes one py after another", "what_changes": "their number", "about": "These values are gathered from the members' own records, and the series may have further members that aren't given here. A pair of members is compared in the methods that have both. The methods disagree on it if two put it in opposite orders, each by more than any stated margin, and it's otherwise too close to tell if one is within that margin. Signs are counted likewise. A percentage is null where the mean size is within the margin. Agreement between methods doesn't show that they're right.", "quantities": [{"quantity": "the energy to take up the last ligand, in eV", "methods_and_checks": ["A model of a step in thermal atomic layer etching. Materials and reagents are varied systematically, so this pair needn't be a known or workable etch. Each value is the energy of its equation's right side less the left, so a large positive one is a very unfavourable step. What isn't in square brackets is a gas. Each gas is the one written molecule, though some would condense or form dimers, as those of Al and Ga do strongly. Plane-wave PAW DFT, with no zero-point terms. Learned potentials proposed the structures, r²SCAN+rVV10 converged them, and any other method is a single point on those. RPBE has no dispersion term, so can put a state that dispersion binds, as it does a large adsorbed molecule, far too high. This sort of step hasn't been checked against measurements on surfaces. With two or more ligands on the atom, one search alone can miss a far lower form. "], "members": [{"member": "1", "note": "[surface] + pyridine → [Pb with 1 py]. py is pyridine. The whole face can rebuild to a lower form. Its own record lists a doubt.", "r²SCAN+rVV10": -0.64, "HSE06-D3(BJ)": -0.67, "rev-vdW-DF2": -0.54, "RPBE": 0.12, "ωB97M-V": -0.62}, {"member": "2", "note": "[Pb with 1 py] + pyridine → [Pb with 2 py]. With 2 py, 1 of the surface's own F has gone to a new site, and that state's energy includes this, on which the methods can differ much. py is pyridine. By a learned potential, the surface with 2 py on its Pb atom is metastable by about 0.2 eV. The whole face can rebuild to a lower form. Its own record lists a doubt.", "r²SCAN+rVV10": -0.77, "HSE06-D3(BJ)": -0.48, "rev-vdW-DF2": -0.16, "RPBE": 1.34, "ωB97M-V": -0.8}], "agreement": {"margin": 0.03, "all methods but RPBE": {"on_each_member's_sign": {"agree": 2, "disagree": 0}, "on_each_pair's_order": {"agree": 0, "disagree": 1}}, "all methods": {"on_each_member's_sign": {"agree": 0, "disagree": 2}, "on_each_pair's_order": {"agree": 0, "disagree": 1}}, "HSE06-D3(BJ) against r²SCAN+rVV10": {"on_each_member's_sign": {"agree": 2, "disagree": 0}, "on_each_pair's_order": {"agree": 0, "disagree": 1}, "mean_difference": 0.13, "mean_absolute_difference_as_percent_of_the_mean_size": 22.7, "mean_absolute_difference_in_changes_between_members_as_percent_of_their_mean_size": 246.2}, "rev-vdW-DF2 against r²SCAN+rVV10": {"on_each_member's_sign": {"agree": 2, "disagree": 0}, "on_each_pair's_order": {"agree": 0, "disagree": 1}, "mean_difference": 0.355, "mean_absolute_difference_as_percent_of_the_mean_size": 50.4, "mean_absolute_difference_in_changes_between_members_as_percent_of_their_mean_size": 392.3}, "ωB97M-V against r²SCAN+rVV10": {"on_each_member's_sign": {"agree": 2, "disagree": 0}, "on_each_pair's_order": {"agree": 1, "disagree": 0}, "mean_difference": -0.005, "mean_absolute_difference_as_percent_of_the_mean_size": 3.5, "mean_absolute_difference_in_changes_between_members_as_percent_of_their_mean_size": 38.5}, "RPBE against r²SCAN+rVV10": {"on_each_member's_sign": {"agree": 0, "disagree": 2}, "on_each_pair's_order": {"agree": 0, "disagree": 1}, "mean_difference": 1.44, "mean_absolute_difference_as_percent_of_the_mean_size": 203.5, "mean_absolute_difference_in_changes_between_members_as_percent_of_their_mean_size": 1038.5}}}, {"quantity": "the energy for the atom to leave with its ligands, in eV", "methods_and_checks": ["A model of a step in thermal atomic layer etching. Materials and reagents are varied systematically, so this pair needn't be a known or workable etch. Each value is the energy of its equation's right side less the left, so a large positive one is a very unfavourable step. What isn't in square brackets is a gas. Each gas is the one written molecule, though some would condense or form dimers, as those of Al and Ga do strongly. Plane-wave PAW DFT, with no zero-point terms. Learned potentials proposed the structures, r²SCAN+rVV10 converged them, and any other method is a single point on those. RPBE has no dispersion term, so can put a state that dispersion binds, as it does a large adsorbed molecule, far too high. This sort of step hasn't been checked against measurements on surfaces. With two or more ligands on the atom, one search alone can miss a far lower form. "], "members": [{"member": "1", "note": "[Pb with 1 py] → [vacancy] + PbF₂(py). The whole face can rebuild to a lower form. Its own record lists a doubt.", "r²SCAN+rVV10": 2.49, "HSE06-D3(BJ)": 2.94, "rev-vdW-DF2": 2.96, "RPBE": 2.22, "ωB97M-V": 2.58}, {"member": "2", "note": "[Pb with 2 py] → [vacancy] + PbF₂(py)₂. With 2 py, 1 of the surface's own F has gone to a new site, and that state's energy includes this, on which the methods can differ much. By a learned potential, the surface with 2 py on its Pb atom is metastable by about 0.2 eV. The whole face can rebuild to a lower form. Its own record lists a doubt.", "r²SCAN+rVV10": 2.63, "HSE06-D3(BJ)": 2.87, "rev-vdW-DF2": 2.59, "RPBE": 0.66, "ωB97M-V": 2.79}], "agreement": {"margin": 0.03, "all methods but RPBE": {"on_each_member's_sign": {"agree": 2, "disagree": 0}, "on_each_pair's_order": {"agree": 0, "disagree": 1}}, "all methods": {"on_each_member's_sign": {"agree": 2, "disagree": 0}, "on_each_pair's_order": {"agree": 0, "disagree": 1}}, "HSE06-D3(BJ) against r²SCAN+rVV10": {"on_each_member's_sign": {"agree": 2, "disagree": 0}, "on_each_pair's_order": {"agree": 0, "disagree": 1}, "mean_difference": 0.345, "mean_absolute_difference_as_percent_of_the_mean_size": 13.5, "mean_absolute_difference_in_changes_between_members_as_percent_of_their_mean_size": 150.0}, "rev-vdW-DF2 against r²SCAN+rVV10": {"on_each_member's_sign": {"agree": 2, "disagree": 0}, "on_each_pair's_order": {"agree": 0, "disagree": 1}, "mean_difference": 0.215, "mean_absolute_difference_as_percent_of_the_mean_size": 10.0, "mean_absolute_difference_in_changes_between_members_as_percent_of_their_mean_size": 364.3}, "ωB97M-V against r²SCAN+rVV10": {"on_each_member's_sign": {"agree": 2, "disagree": 0}, "on_each_pair's_order": {"agree": 1, "disagree": 0}, "mean_difference": 0.125, "mean_absolute_difference_as_percent_of_the_mean_size": 4.9, "mean_absolute_difference_in_changes_between_members_as_percent_of_their_mean_size": 50.0}, "RPBE against r²SCAN+rVV10": {"on_each_member's_sign": {"agree": 2, "disagree": 0}, "on_each_pair's_order": {"agree": 0, "disagree": 1}, "mean_difference": -1.12, "mean_absolute_difference_as_percent_of_the_mean_size": 43.7, "mean_absolute_difference_in_changes_between_members_as_percent_of_their_mean_size": 1214.3}}}, {"quantity": "the energy of the whole removal from this site, in eV", "methods_and_checks": ["A model of a step in thermal atomic layer etching. Materials and reagents are varied systematically, so this pair needn't be a known or workable etch. Each value is the energy of its equation's right side less the left, so a large positive one is a very unfavourable step. What isn't in square brackets is a gas. Each gas is the one written molecule, though some would condense or form dimers, as those of Al and Ga do strongly. Plane-wave PAW DFT, with no zero-point terms. Learned potentials proposed the structures, r²SCAN+rVV10 converged them, and any other method is a single point on those. RPBE has no dispersion term, so can put a state that dispersion binds, as it does a large adsorbed molecule, far too high. This sort of step hasn't been checked against measurements on surfaces. With two or more ligands on the atom, one search alone can miss a far lower form. "], "members": [{"member": "1", "note": "[surface] + pyridine → [vacancy] + PbF₂(py). The whole face can rebuild to a lower form. Its own record lists a doubt.", "r²SCAN+rVV10": 1.85, "HSE06-D3(BJ)": 2.27, "rev-vdW-DF2": 2.42, "RPBE": 2.34, "ωB97M-V": 1.96}, {"member": "2", "note": "[surface] + 2 pyridine → [vacancy] + PbF₂(py)₂. The whole face can rebuild to a lower form. Its own record lists a doubt.", "r²SCAN+rVV10": 1.22, "HSE06-D3(BJ)": 1.72, "rev-vdW-DF2": 1.89, "RPBE": 2.12, "ωB97M-V": 1.37}], "agreement": {"margin": 0.03, "all methods but RPBE": {"on_each_member's_sign": {"agree": 2, "disagree": 0}, "on_each_pair's_order": {"agree": 1, "disagree": 0}}, "all methods": {"on_each_member's_sign": {"agree": 2, "disagree": 0}, "on_each_pair's_order": {"agree": 1, "disagree": 0}}, "HSE06-D3(BJ) against r²SCAN+rVV10": {"on_each_member's_sign": {"agree": 2, "disagree": 0}, "on_each_pair's_order": {"agree": 1, "disagree": 0}, "mean_difference": 0.46, "mean_absolute_difference_as_percent_of_the_mean_size": 30.0, "mean_absolute_difference_in_changes_between_members_as_percent_of_their_mean_size": 12.7}, "rev-vdW-DF2 against r²SCAN+rVV10": {"on_each_member's_sign": {"agree": 2, "disagree": 0}, "on_each_pair's_order": {"agree": 1, "disagree": 0}, "mean_difference": 0.62, "mean_absolute_difference_as_percent_of_the_mean_size": 40.4, "mean_absolute_difference_in_changes_between_members_as_percent_of_their_mean_size": 15.9}, "ωB97M-V against r²SCAN+rVV10": {"on_each_member's_sign": {"agree": 2, "disagree": 0}, "on_each_pair's_order": {"agree": 1, "disagree": 0}, "mean_difference": 0.13, "mean_absolute_difference_as_percent_of_the_mean_size": 8.5, "mean_absolute_difference_in_changes_between_members_as_percent_of_their_mean_size": 6.3}, "RPBE against r²SCAN+rVV10": {"on_each_member's_sign": {"agree": 2, "disagree": 0}, "on_each_pair's_order": {"agree": 1, "disagree": 0}, "mean_difference": 0.695, "mean_absolute_difference_as_percent_of_the_mean_size": 45.3, "mean_absolute_difference_in_changes_between_members_as_percent_of_their_mean_size": 65.1}}}, {"quantity": "the energy of the whole removal from the bulk crystal, in eV", "methods_and_checks": ["A model of a step in thermal atomic layer etching. Materials and reagents are varied systematically, so this pair needn't be a known or workable etch. Each value is the energy of its equation's right side less the left, so a large positive one is a very unfavourable step. What isn't in square brackets is a gas. Each gas is the one written molecule, though some would condense or form dimers, as those of Al and Ga do strongly. Plane-wave PAW DFT, with no zero-point terms. Learned potentials proposed the structures, r²SCAN+rVV10 converged them, and any other method is a single point on those. RPBE has no dispersion term, so can put a state that dispersion binds, as it does a large adsorbed molecule, far too high. This sort of step hasn't been checked against measurements on surfaces. With two or more ligands on the atom, one search alone can miss a far lower form. "], "members": [{"member": "1", "note": "[Pb's share of the crystal] + pyridine → PbF₂(py). Its own record lists a doubt.", "r²SCAN+rVV10": 1.58, "HSE06-D3(BJ)": 1.53, "rev-vdW-DF2": 1.39, "RPBE": 0.81, "ωB97M-V": 1.59}, {"member": "2", "note": "[Pb's share of the crystal] + 2 pyridine → PbF₂(py)₂. Its own record lists a doubt.", "r²SCAN+rVV10": 0.95, "HSE06-D3(BJ)": 0.98, "rev-vdW-DF2": 0.86, "RPBE": 0.59, "ωB97M-V": 1.0}], "agreement": {"margin": 0.03, "all methods but RPBE": {"on_each_member's_sign": {"agree": 2, "disagree": 0}, "on_each_pair's_order": {"agree": 1, "disagree": 0}}, "all methods": {"on_each_member's_sign": {"agree": 2, "disagree": 0}, "on_each_pair's_order": {"agree": 1, "disagree": 0}}, "HSE06-D3(BJ) against r²SCAN+rVV10": {"on_each_member's_sign": {"agree": 2, "disagree": 0}, "on_each_pair's_order": {"agree": 1, "disagree": 0}, "mean_difference": -0.01, "mean_absolute_difference_as_percent_of_the_mean_size": 3.2, "mean_absolute_difference_in_changes_between_members_as_percent_of_their_mean_size": 12.7}, "rev-vdW-DF2 against r²SCAN+rVV10": {"on_each_member's_sign": {"agree": 2, "disagree": 0}, "on_each_pair's_order": {"agree": 1, "disagree": 0}, "mean_difference": -0.14, "mean_absolute_difference_as_percent_of_the_mean_size": 11.1, "mean_absolute_difference_in_changes_between_members_as_percent_of_their_mean_size": 15.9}, "ωB97M-V against r²SCAN+rVV10": {"on_each_member's_sign": {"agree": 2, "disagree": 0}, "on_each_pair's_order": {"agree": 1, "disagree": 0}, "mean_difference": 0.03, "mean_absolute_difference_as_percent_of_the_mean_size": 2.4, "mean_absolute_difference_in_changes_between_members_as_percent_of_their_mean_size": 6.3}, "RPBE against r²SCAN+rVV10": {"on_each_member's_sign": {"agree": 2, "disagree": 0}, "on_each_pair's_order": {"agree": 1, "disagree": 0}, "mean_difference": -0.565, "mean_absolute_difference_as_percent_of_the_mean_size": 44.7, "mean_absolute_difference_in_changes_between_members_as_percent_of_their_mean_size": 65.1}}}]}